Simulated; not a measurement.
{"formula": "YTi2Ni9", "space_group": "P4/mmm", "property": "Bader charges", "method": {"name": "r²SCAN, with Bader's analysis of the density", "program": "our DFT code", "known_error": "In our tests on over 100 crystals, our DFT code's and VASP's mean charges of an element differed by 0.01 e in the median, and by about 0.3 e at most, in perchlorates, where our DFT code's match a calculation with all the electrons."}, "notes": ["Sites are numbered by element in the order of the structure's list, and are given only where an element's atoms differ by 0.05 e or more.", "A Bader charge is not an oxidation state: in a salt it's usually smaller, and in an alloy it also counts how the atoms share the space.", "Our own script averages the atoms' charges, and gives any maximum of the density on a bond between two like atoms of a non-metal or metalloid to those atoms.", "Electrons between the atoms, as in an electride, count as an atom's unless the density has a maximum there."], "structure": {"cell": {"a": 3.662, "c": 10.921}, "sites": [["Y", "1a", 0, 0, 0], ["Ti", "2g", 0, 0, 0.3396], ["Ni", "1c", 0.5, 0.5, 0], ["Ni", "2e", 0, 0.5, 0.5], ["Ni", "2h", 0.5, 0.5, 0.342], ["Ni", "4i", 0, 0.5, 0.1859]], "relaxed_in": "r²SCAN", "starting_structure": "a guess, made by putting other elements into a known structure and scaling its cell"}, "values": {"mean_charges_e": {"Y": 1.48, "Ti": 1.45, "Ni": -0.49}, "charges_of_unlike_sites_e": {"Ni1": -0.58, "Ni2": -0.49, "Ni3": -0.43, "Ni4": -0.49}, "mean_basin_volumes_Å3": {"Y": 12.5, "Ti": 8.9, "Ni": 12.9}}, "ground_state": {"method": "r²SCAN", "program": "our DFT code", "energy_above_hull_meV_per_atom": 77, "magnetic_order": "none"}, "run_times": {"this_property": ["Our DFT code, r²SCAN single point with Bader charges (12 atoms, 588 k-points): 30 s on 4 vCPUs (AMD EPYC)."]}}